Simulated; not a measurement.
{"formula": "Ba2Rh4Ge5", "space_group": "Cmcm", "property": "orbital make-up of the electronic states", "method": {"name": "r²SCAN, with Löwdin's projections of the states", "program": "our DFT code", "known_error": "In our tests on 61 crystals, our DFT code and VASP agreed within 0.05 eV on a centre and 1 point on a share nine times in ten, but another choice of orbitals often changes a share by 10 to 60% of itself, and typically moves a centre by 0.1 eV, or by 0.3 for an early metal's d and 0.7 for a metal's p."}, "notes": ["Our DFT code projects the states on free atoms' orbitals, made orthogonal by Löwdin's method, and our own script averages over energy, so counts and shares are approximate.", "A shell's centre is the mean energy of the middle 80% of its filled states, over all its element's atoms, and its marks are the means around their 10% and 90% points. Its count includes its share of the bonds, so a formally empty shell has one too.", "Energies are from the Fermi level, and states are counted down to −12 eV, or −17 for Ba 5p, Ge 4s and Ge 4p. A shell may have gaps between its marks, so its centre is a mean and needn't be a level. Weight in a distant band can pull a mark far out, and the centre too.", "Densities of states are of both spins, and are converged to about 5%, except beside narrow peaks and in dips. Those at the Fermi level are averaged over about 0.1 eV, so beside a steep edge they take in its tail.", "The rest of the states lies in shells that aren't named, such as most elements' outer s, or in no orbital, as between the atoms. Most metals' empty p shells aren't projected on, so their neighbours' counts and shares take in part of that weight.", "The empty d shell of Ba is projected on for the shares, and not for the counts.", "The d shell of Ba is wide enough to take in part of the neighbours' states, so its weight at the Fermi level can be too high.", "These states are calculated without spin–orbit coupling, which would split Ba 5p."], "structure": {"cell": {"a": 11.333, "b": 6.807, "c": 11.584}, "sites": [["Ba", "8e", 0.2006, 0, 0], ["Rh", "8f", 0, 0.3074, 0.1351], ["Rh", "8g", 0.1217, 0.6471, 0.25], ["Ge", "4c", 0, 0.9752, 0.25], ["Ge", "8f", 0, 0.3418, 0.573], ["Ge", "8g", 0.1897, 0.3015, 0.25]], "relaxed_in": "r²SCAN", "starting_structure": "a guess, made by putting other elements into another crystal's structure, and relaxing or resizing it with learned potentials"}, "values": {"filled_shells": {"Ba 5p": {"electrons_per_atom": 6.0, "centre_eV": -13.65, "lower_mark_eV": -14.3, "upper_mark_eV": -12.6}, "Rh 4d": {"electrons_per_atom": 8.4, "centre_eV": -2.99, "lower_mark_eV": -5.2, "upper_mark_eV": -1.4}, "Ge 4s": {"electrons_per_atom": 1.5, "centre_eV": -8.85, "lower_mark_eV": -10.6, "upper_mark_eV": -4.0}, "Ge 4p": {"electrons_per_atom": 2.9, "centre_eV": -3.21, "lower_mark_eV": -6.7, "upper_mark_eV": -0.8}}, "states_at_the_fermi_level_per_eV_per_atom": 0.23, "mean_states_per_eV_per_atom_in_ranges_from_the_fermi_level": {"−1.5 to 0 eV": 0.47, "−0.3 to 0 eV": 0.2, "0 to 0.3 eV": 0.46, "0 to 1.5 eV": 0.48}, "shares_at_the_fermi_level_percent": {"Rh 4d": 48, "Ge 4p": 35, "Ba 5d": 12, "Ge 4s": 1, "the rest": 4}, "states_at_the_fermi_level_per_eV_per_atom_of_its_element": {"Ba 5d": 0.16, "Rh 4d": 0.3, "Ge 4s": 0.007, "Ge 4p": 0.18}}, "ground_state": {"method": "r²SCAN", "program": "our DFT code", "energy_above_hull_meV_per_atom": 38, "magnetic_order": "none"}, "notes_on_the_results": {"notes": ["Within 1.5 eV of the Fermi level the density of states, per eV and atom and averaged over about 0.1 eV, is highest (0.74) at −0.80 eV. It stays above half of that from −1.53 to −0.58 eV, which reaches beyond those 1.5 eV. Within 1.5 eV of the Fermi level it is lowest (0.17) at −0.10 eV."]}, "run_times": {"this_property": ["Our DFT code, r²SCAN single point with density of states, 2 runs (22 atoms, 108 k-points, 726-point k-mesh for the density of states): 2.3 to 3.9 min each on 16 vCPUs (Intel Xeon).", "Of these, the runs added for the analysis of the shells (methods run: r²SCAN) used 37 vCPU-minutes.", "Of these, the runs added for the analysis of the Fermi level (methods run: r²SCAN) used 63 vCPU-minutes.", "A calculation may also rest on runs that weren't added for it."]}}